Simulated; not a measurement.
{"formula": "La3HfSe6", "space_group": "Pnnm", "property": "Bader charges", "method": {"name": "r²SCAN+rVV10, with Bader's analysis of the density", "program": "our DFT code", "known_error": "In our tests on over 100 crystals, our DFT code's and VASP's mean charges of an element differed by 0.01 e in the median, and by about 0.3 e at most, in perchlorates, where our DFT code's match a calculation with all the electrons."}, "notes": ["Sites are numbered by element in the order of the structure's list, and are given only where an element's atoms differ by 0.05 e or more.", "A Bader charge is not an oxidation state: in a salt it's usually smaller, and in an alloy it also counts how the atoms share the space.", "Our own script averages the atoms' charges, and gives any maximum of the density on a bond between two like atoms of a non-metal or metalloid to those atoms.", "Electrons between the atoms, as in an electride, count as an atom's unless the density has a maximum there.", "The values leave out spin–orbit coupling."], "values": {"mean_charges_e": {"La": 1.77, "Hf": 2.02, "Se": -1.22}, "charges_of_unlike_sites_e": {"La1": 1.82, "La2": 1.73, "La3": 1.78, "Hf1": 1.97, "Hf2": 2.06, "Se1": -1.24, "Se2": -1.18, "Se3": -1.25, "Se4": -1.23, "Se5": -1.23, "Se6": -1.2}, "mean_basin_volumes_Å3": {"La": 21.6, "Hf": 13.9, "Se": 30.4}}, "structure": {"cell": {"a": 14.58, "b": 17.594, "c": 4.075}, "sites": [["La", "4g", 0.2413, 0.1007, 0], ["La", "4g", 0.3191, 0.8484, 0], ["La", "4g", 0.4498, 0.284, 0], ["Hf", "2a", 0, 0, 0], ["Hf", "2c", 0, 0.5, 0], ["Se", "4g", 0.1001, 0.2439, 0], ["Se", "4g", 0.126, 0.8976, 0], ["Se", "4g", 0.1814, 0.4801, 0], ["Se", "4g", 0.1855, 0.7117, 0], ["Se", "4g", 0.4139, 0.5745, 0], ["Se", "4g", 0.4778, 0.1008, 0]], "relaxed_in": "r²SCAN+rVV10", "starting_structure": "a guess, made by putting other elements into another crystal's structure, and relaxing or resizing it with learned potentials"}, "ground_state": {"method": "r²SCAN+rVV10", "program": "our DFT code", "energy_above_hull_meV_per_atom": 0, "magnetic_order": "none"}, "notes_on_the_results": {"notes": ["The remaining notes are on the crystal's structure and ground state.", "The ground state's Fermi level lies about 1.2 eV above a gap of about 0.4 eV, with 4 electrons between them for every 40 atoms."]}, "run_times": {"this_property": ["Our DFT code, r²SCAN+rVV10 single point with Bader charges (40 atoms, 108 k-points): 3.4 min on 16 vCPUs (Intel Xeon)."]}}